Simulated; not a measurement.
{"material": "I-4 ZnIn₂Se₄(100) on Amm2 BaTiO₃(100)", "family": "junctions of semiconductors and insulators", "design": {"substrate": "BaTiO3 Amm2", "film": "ZnIn2Se4", "fit": 1}, "method": "One abrupt interface between two stoichiometric slabs in vacuum, at 0 K, with the film strained to the substrate. Indices are on the axes of each space group's standard setting. Each crystal was relaxed beforehand in r²SCAN+rVV10 in VASP. The learned potential PET-MAD ranked its faces and endings, and with D3 chose the arrangement, and but for magnetic metals and some other magnets set the film's thinning and inner displacements and each slab's far face, which DFT holds as they are. r²SCAN+rVV10 in our DFT code (PAW, 480 eV, dipole correction) relaxed up to 6 Å on each side of the interface, and the same atoms of each slab alone, for up to three pairs of endings. The values are those of the pair with the highest work of separation less the cost of its two cuts, which is the potential's less what the bare slabs gain in DFT. Band edges are those of the unstrained bulk crystals in HSE06, plus any spin–orbit shift from r²SCAN in VASP, lined up by the atoms' potentials in each slab's middle, and followed to the interface along any field there.", "check_against_measurements": {"summary": "The valence offsets were compared with published measurements on 103 pairs, whatever face was measured, and the conduction offsets on 40, many of them derived from measured gaps. They were 0.91 and 0.93 eV off (root mean square). Half of the valence offsets were within 0.38 eV, but 19 missed by over 1 eV, and the worst by 3.9 eV. Sorted afterwards, those with a face that is said to be made neutral by a partly filled plane, or with a warning of a field, did no better than predicting no change, and those with a gap of over 6 eV were about 1.2 eV off. The work and the dipole are unchecked. About a fifth of the library was added after this comparison: most of its magnets, ordered alloys and semimetals, every crystal of over 24 atoms, and those with Pr, Nd or a noble gas.", "properties": {"valence offset": {"bar": "missed, with a mean error in a change of 0.92 eV, against a bar of 0.35 and 1.76 for predicting no change", "least_change_taken_as_resolved": "0.95 eV"}, "conduction offset": {"bar": "missed, with a mean error in a change of 0.70 eV, against a bar of 0.35 and 1.42 for predicting no change", "least_change_taken_as_resolved": "0.95 eV"}}}, "known_limit": "Our DFT code often warns that a k-mesh, which is shifted off Γ, lacks the crystal's symmetry. For 107 bulk crystals with that warning, the HSE06 gaps were within 0.1 eV of VASP's. Its effect on the slabs is untested.", "warnings": ["Nothing tests how far the two crystals would react in time, or whether this interface could be grown. Other faces, endings or oxygen contents can give very different values."], "caution": "Some of these results are doubtful; see the notes after them.", "substrate": {"formula": "BaTiO3", "space_group": "Amm2", "lattice_lengths_A": [3.972, 5.668, 5.683], "face": "(100)", "cells_in_the_ending": 1, "outer_planes_before_relaxing": "TiO₂, BaO at 2.0 Å", "on_the_relaxed_bare_face": "each element's outermost atom lies at a depth of 0.0 Å for O, 0.1 Å for Ti and 1.9 Å for Ba", "hse06_gap_eV": 3.52, "r2scan_rvv10_gap_without_spin_orbit_coupling_eV": 2.44, "spin_orbit_coupling_included": true, "bare_ionisation_energy_eV": 7.51, "bare_electron_affinity_eV": 4.0}, "film": {"formula": "ZnIn2Se4", "space_group": "I-4", "lattice_lengths_A": [5.704, 5.704, 11.548], "face": "(100)", "cells_in_the_ending": 1, "outer_planes_before_relaxing": "Se₂, ZnIn₂ at 1.6 Å, Se₃ at 3.0 Å (the cut goes through a plane of Se₃, and leaves it partly filled, with Se₂)", "on_the_relaxed_bare_face": "each element's outermost atom lies at a depth of 0.0 Å for Se, 1.3 Å for In and 2.0 Å for Zn", "note": "The lattice lengths are the unstrained crystal's, and the bare levels the strained film's.", "hse06_gap_eV": 1.82, "r2scan_rvv10_gap_without_spin_orbit_coupling_eV": 1.47, "spin_orbit_coupling_included": true, "bare_ionisation_energy_eV": 6.77, "bare_electron_affinity_eV": 4.95}, "fit": "1 cell of ZnIn₂Se₄(100) on 4 of BaTiO₃(100), with [010] along [010], in 64.4 Å² and 156 atoms; the film is strained by −0.6% and −1.6% in the plane and +1.4% along its normal", "values": {"valence_offset_eV": 0.23, "conduction_offset_eV": -1.47, "work_of_separation_J_per_m2": 0.31, "shortest_distance_across_A": 2.81, "interface_dipole_eV": -0.52, "alignment": "straddling (type I), with the lower conduction edge in ZnIn₂Se₄ and the higher valence edge in ZnIn₂Se₄"}, "standard_errors": {"work_of_separation_J_per_m2": 0.01, "valence_offset_eV": 1.0, "conduction_offset_eV": 1.0, "interface_dipole_eV": 0.81, "shortest_distance_across_A": 0.19}, "definitions": {"valence_offset_eV": "The film's valence edge less the substrate's.", "conduction_offset_eV": "The film's conduction edge less the substrate's.", "work_of_separation_J_per_m2": "The energy to part the interface into two relaxed slabs, with the film still strained.", "shortest_distance_across_A": "The shortest distance between an atom of the substrate and one of the film.", "interface_dipole_eV": "How far joining raises the film's levels against the substrate's, from where a common vacuum level puts them.", "standard_errors": "Rough allowances for tied endings, a field in a slab, charge in r²SCAN's bands or a semimetal's gap on the k-mesh. They aren't statistical, and leave out the method's own error."}, "search": ["the learned potential PET-MAD, with D3's dispersion, relaxed 32 placings of 2 pairs of endings, and has a work of separation of 0.33 J/m² for this one", "BaTiO₃ ends, before relaxing and in one cell of its face, in TiO₂, BaO at 2.0 Å", "ZnIn₂Se₄ ends, before relaxing and in one cell of its face, in Se₂, ZnIn₂ at 1.6 Å, Se₃ at 3.0 Å (the cut goes through a plane of Se₃, and leaves it partly filled, with Se₂)"], "other_endings": ["in the same DFT with BaTiO₃ ending in BaO, TiO₂ at 2.0 Å, which ranks 0.02 J/m² behind: valence offset −1.76 eV, conduction offset −3.46 eV, dipole +1.10 eV and work of separation 0.29 J/m², with a bare ionisation energy of 3.91 eV for BaTiO₃ and Se–O nearest across (its joined cell's furthest atom, of In, moved 0.70 Å; less sure, for a field in a slab and charge in r²SCAN's own bands)", "another pair of endings ties with the first, in this ranking or in the potential's alone, so its values could have come first"], "bonding": "shortest distance across 2.81 Å (Se–O, the film's atom first); contacts within 1.17 times their covalent radii and 0.7 Å of both atoms' shortest: Se–Ti 3.1 per nm² at 2.81–2.82 Å", "structure": {"cell_A": [[-4.003, 4.013, 0.0], [-8.048, -8.027, 0.0], [0.0, 0.0, 57.6]], "symbols": "Ba O Ti O O Ba O Ti O O Ba O Ti O O Ba O Ti O O Ba O Ti O O Ba O Ti O O Ba O Ti O O Ba O Ti O O Ba O Ti O O Ba O Ti O O Ba O Ti O O Ba O Ti O O Ba O Ti O O Ba O Ti O O Ba O Ti O O Ba O Ti O O Ba O Ti O O Ba O Ti O O Ba O Ti O O Ba O Ti O O Se Se Zn In In Se Se Se Se Zn In In Se Se Se Se Zn In In Se Se Se Se Zn In In Se Se Se Se Zn In In Se Se Se Se Zn In In Se Se Se Se Zn In In Se Se Se Se Zn In In Se Se", "substrate_atoms": 100, "positions_from_the_learned_potential_A": [[-8.03, -4.02, 6.88], [-5.97, -1.95, 6.83], [-6.05, -2.04, 8.72], [-5.99, -3.95, 8.74], [-7.97, -1.97, 8.74], [-8.03, -4.01, 10.77], [-5.97, -1.95, 10.76], [-6.07, -2.05, 12.73], [-5.98, -3.93, 12.73], [-7.95, -1.96, 12.73], [-8.03, -4.01, 14.72], [-5.97, -1.95, 14.72], [-6.07, -2.05, 16.71], [-5.98, -3.93, 16.71], [-7.95, -1.96, 16.71], [-8.03, -4.01, 18.69], [-5.97, -1.95, 18.69], [-6.09, -2.07, 20.7], [-5.98, -3.92, 20.67], [-7.94, -1.95, 20.68], [-8.05, -3.99, 22.75], [-5.95, -1.95, 22.64], [-6.11, -2.07, 24.59], [-5.96, -3.88, 24.67], [-7.88, -1.93, 24.59], [-8.02, -0.0, 6.88], [-1.96, -1.95, 6.83], [-6.04, 1.97, 8.72], [-5.98, 0.07, 8.74], [-3.95, -1.97, 8.74], [-8.02, 0.0, 10.77], [-1.96, -1.95, 10.76], [-6.06, 1.97, 12.73], [-5.97, 0.08, 12.73], [-3.94, -1.96, 12.73], [-4.02, -4.01, 14.72], [-5.96, 2.06, 14.72], [-6.06, 1.97, 16.71], [-5.97, 0.08, 16.71], [-3.94, -1.96, 16.71], [-4.02, -4.01, 18.69], [-5.96, 2.06, 18.69], [-6.07, 1.93, 20.66], [-5.96, 0.1, 20.67], [-3.91, -1.96, 20.67], [-4.03, -4.01, 22.75], [-5.91, 2.07, 22.63], [-6.03, 1.94, 24.52], [-5.91, 0.13, 24.62], [-3.82, -1.94, 24.59], [-4.01, -0.0, 6.88], [-9.99, -5.96, 6.83], [-2.03, 1.97, 8.72], [-1.97, 0.07, 8.74], [-3.94, 2.05, 8.74], [-4.01, 0.0, 10.77], [-9.99, -5.96, 10.76], [-2.04, 1.97, 12.73], [-1.96, 0.08, 12.73], [-3.93, 2.06, 12.73], [-4.01, 0.01, 14.72], [-9.99, -5.97, 14.72], [-2.04, 1.97, 16.71], [-1.96, 0.08, 16.71], [-3.93, 2.06, 16.71], [-4.01, 0.01, 18.69], [-9.99, -5.97, 18.69], [-2.06, 1.95, 20.66], [-1.95, 0.11, 20.67], [-3.9, 2.07, 20.66], [-4.0, -0.02, 22.72], [-10.01, -5.96, 22.66], [-2.07, 1.94, 24.53], [-1.92, 0.14, 24.65], [-3.88, 2.09, 24.67], [-12.05, -4.02, 6.88], [-5.98, -5.96, 6.83], [-10.07, -2.04, 8.72], [-10.0, -3.95, 8.74], [-7.98, -5.98, 8.74], [-12.04, -4.01, 10.77], [-5.98, -5.96, 10.76], [-10.08, -2.05, 12.73], [-10.0, -3.93, 12.73], [-7.96, -5.97, 12.73], [-12.05, -4.01, 14.72], [-9.98, -1.95, 14.72], [-10.08, -2.05, 16.71], [-10.0, -3.93, 16.71], [-7.96, -5.97, 16.71], [-12.05, -4.01, 18.69], [-9.98, -1.95, 18.69], [-6.1, -6.07, 20.7], [-9.99, -3.91, 20.68], [-7.95, -5.96, 20.67], [-8.04, -8.02, 22.72], [-6.01, -5.95, 22.67], [-6.16, -6.09, 24.62], [-10.0, -3.88, 24.64], [-7.96, -5.93, 24.68], [-9.65, -5.7, 50.77], [-1.9, -1.87, 50.72], [-3.17, -1.78, 48.8], [-8.29, -5.9, 48.71], [-3.77, 2.13, 49.41], [-7.67, 0.08, 47.8], [-7.77, -3.6, 47.68], [-3.49, 0.23, 47.55], [-11.76, -4.0, 47.45], [-9.7, -3.8, 46.13], [-5.65, 0.2, 46.14], [-5.67, -3.81, 46.15], [-9.7, -5.94, 44.9], [-1.76, -1.6, 44.78], [-9.5, -1.89, 44.63], [-5.78, -1.81, 44.51], [-3.67, -1.81, 43.25], [-7.7, -5.81, 43.25], [-3.66, 2.2, 43.26], [-7.68, 0.08, 42.01], [-7.78, -3.6, 41.89], [-3.48, 0.11, 41.74], [-11.81, -3.82, 41.62], [-9.69, -3.82, 40.36], [-5.68, 0.21, 40.36], [-5.69, -3.82, 40.37], [-9.7, -5.94, 39.12], [-1.76, -1.6, 38.99], [-9.5, -1.89, 38.85], [-5.78, -1.81, 38.73], [-3.67, -1.81, 37.47], [-7.7, -5.81, 37.47], [-3.66, 2.2, 37.48], [-7.68, 0.08, 36.22], [-7.78, -3.6, 36.1], [-3.48, 0.11, 35.96], [-11.81, -3.82, 35.83], [-9.69, -3.82, 34.58], [-5.68, 0.21, 34.58], [-5.69, -3.82, 34.59], [-9.7, -5.94, 33.33], [-1.76, -1.6, 33.21], [-9.49, -1.91, 33.06], [-5.78, -1.8, 32.94], [-3.66, -1.79, 31.71], [-7.7, -5.83, 31.72], [-3.67, 2.2, 31.7], [-3.9, -3.88, 30.44], [-7.67, -3.69, 30.26], [-3.49, 0.14, 30.14], [-7.88, -7.84, 30.03], [-9.73, -3.4, 29.09], [-5.83, -0.35, 29.14], [-5.77, -3.91, 28.44], [-9.28, -2.05, 27.25], [-5.1, -1.76, 27.2]], "relaxed_positions_A": [[-8.03, -4.02, 6.88], [-5.97, -1.95, 6.83], [-6.05, -2.04, 8.72], [-5.99, -3.95, 8.74], [-7.97, -1.97, 8.74], [-8.03, -4.01, 10.77], [-5.97, -1.95, 10.76], [-6.07, -2.05, 12.73], [-5.98, -3.93, 12.73], [-7.95, -1.96, 12.73], [-8.03, -4.01, 14.72], [-5.97, -1.95, 14.72], [-6.07, -2.05, 16.71], [-5.98, -3.93, 16.71], [-7.95, -1.96, 16.71], [-8.03, -4.01, 18.69], [-5.97, -1.95, 18.69], [-6.09, -2.07, 20.67], [-5.98, -3.92, 20.67], [-7.94, -1.95, 20.68], [-8.04, -3.99, 22.75], [-5.94, -1.94, 22.65], [-6.1, -2.06, 24.56], [-5.96, -3.87, 24.68], [-7.88, -1.92, 24.59], [-8.02, -0.0, 6.88], [-1.96, -1.95, 6.83], [-6.04, 1.97, 8.72], [-5.98, 0.07, 8.74], [-3.95, -1.97, 8.74], [-8.02, 0.0, 10.77], [-1.96, -1.95, 10.76], [-6.06, 1.97, 12.73], [-5.97, 0.08, 12.73], [-3.94, -1.96, 12.73], [-4.02, -4.01, 14.72], [-5.96, 2.06, 14.72], [-6.06, 1.97, 16.71], [-5.97, 0.08, 16.71], [-3.94, -1.96, 16.71], [-4.02, -4.01, 18.69], [-5.96, 2.06, 18.69], [-6.07, 1.94, 20.65], [-5.96, 0.09, 20.67], [-3.91, -1.95, 20.67], [-4.03, -4.01, 22.75], [-5.92, 2.07, 22.65], [-6.02, 1.95, 24.51], [-5.92, 0.14, 24.64], [-3.83, -1.92, 24.61], [-4.01, -0.0, 6.88], [-9.99, -5.96, 6.83], [-2.03, 1.97, 8.72], [-1.97, 0.07, 8.74], [-3.94, 2.05, 8.74], [-4.01, 0.0, 10.77], [-9.99, -5.96, 10.76], [-2.04, 1.97, 12.73], [-1.96, 0.08, 12.73], [-3.93, 2.06, 12.73], [-4.01, 0.01, 14.72], [-9.99, -5.97, 14.72], [-2.04, 1.97, 16.71], [-1.96, 0.08, 16.71], [-3.93, 2.06, 16.71], [-4.01, 0.01, 18.69], [-9.99, -5.97, 18.69], [-2.06, 1.95, 20.64], [-1.95, 0.1, 20.67], [-3.91, 2.06, 20.66], [-4.0, -0.01, 22.73], [-10.0, -5.96, 22.67], [-2.06, 1.94, 24.53], [-1.92, 0.14, 24.66], [-3.88, 2.1, 24.68], [-12.05, -4.02, 6.88], [-5.98, -5.96, 6.83], [-10.07, -2.04, 8.72], [-10.0, -3.95, 8.74], [-7.98, -5.98, 8.74], [-12.04, -4.01, 10.77], [-5.98, -5.96, 10.76], [-10.08, -2.05, 12.73], [-10.0, -3.93, 12.73], [-7.96, -5.97, 12.73], [-12.05, -4.01, 14.72], [-9.98, -1.95, 14.72], [-10.08, -2.05, 16.71], [-10.0, -3.93, 16.71], [-7.96, -5.97, 16.71], [-12.05, -4.01, 18.69], [-9.98, -1.95, 18.69], [-6.1, -6.07, 20.68], [-9.99, -3.91, 20.68], [-7.96, -5.96, 20.67], [-8.04, -8.01, 22.73], [-6.01, -5.95, 22.68], [-6.15, -6.09, 24.6], [-9.99, -3.88, 24.66], [-7.95, -5.93, 24.68], [-9.64, -5.7, 50.76], [-1.88, -1.87, 50.71], [-3.15, -1.77, 48.78], [-8.27, -5.9, 48.7], [-3.76, 2.13, 49.39], [-7.66, 0.08, 47.78], [-7.76, -3.6, 47.66], [-3.47, 0.23, 47.54], [-11.74, -4.0, 47.43], [-9.69, -3.79, 46.12], [-5.64, 0.2, 46.13], [-5.66, -3.81, 46.14], [-9.69, -5.94, 44.89], [-1.74, -1.59, 44.76], [-9.49, -1.89, 44.62], [-5.77, -1.81, 44.5], [-3.65, -1.81, 43.24], [-7.68, -5.81, 43.24], [-3.65, 2.21, 43.25], [-7.67, 0.08, 41.99], [-7.77, -3.6, 41.87], [-3.46, 0.12, 41.73], [-11.79, -3.81, 41.6], [-9.68, -3.82, 40.35], [-5.66, 0.21, 40.35], [-5.67, -3.81, 40.36], [-9.69, -5.94, 39.1], [-1.74, -1.59, 38.98], [-9.49, -1.89, 38.83], [-5.77, -1.81, 38.71], [-3.65, -1.81, 37.45], [-7.68, -5.81, 37.45], [-3.65, 2.21, 37.46], [-7.67, 0.08, 36.21], [-7.77, -3.6, 36.09], [-3.46, 0.12, 35.94], [-11.79, -3.81, 35.82], [-9.68, -3.82, 34.56], [-5.66, 0.21, 34.56], [-5.67, -3.81, 34.57], [-9.69, -5.94, 33.32], [-1.74, -1.59, 33.2], [-9.47, -1.91, 33.05], [-5.78, -1.8, 32.93], [-3.64, -1.79, 31.67], [-7.68, -5.82, 31.69], [-3.66, 2.2, 31.68], [-3.87, -3.88, 30.44], [-7.64, -3.68, 30.26], [-3.49, 0.14, 30.13], [-7.85, -7.83, 30.01], [-9.7, -3.36, 29.08], [-5.83, -0.36, 29.08], [-5.73, -3.88, 28.41], [-9.2, -2.02, 27.24], [-5.02, -1.76, 27.15]], "largest_force_eV_per_A": 0.02}, "notes_on_the_results": {"warnings": ["ZnIn₂Se₄'s bare levels, and so the dipole, are those of its partly filled plane, and may be far from a real surface's. So may the line-up, where the crystals hardly bond."]}, "run_times": ["structure search with the learned potential PET-MAD and D3 (156 atoms): 488 s on 16 vCPUs (AMD EPYC).", "r²SCAN+rVV10 potentials and edges of a bulk crystal in our DFT code, 2 runs (5 to 7 atoms): 6 to 17 s each on 16 vCPUs (AMD EPYC, Intel Xeon).", "HSE06 band edges of a bulk crystal in our DFT code, 2 runs (5 to 7 atoms): 12 to 19 s each on 16 vCPUs (AMD EPYC, Intel Xeon).", "r²SCAN+rVV10 relaxation of a slab in our DFT code, 5 runs (56 to 156 atoms): 99 to 1,556 s each on 16 vCPUs (AMD EPYC, Intel Xeon).", "r²SCAN+rVV10 single point of a slab in our DFT code, 5 runs (56 to 156 atoms): 48 to 1,026 s each on 16 vCPUs (AMD EPYC, Intel Xeon)."]}